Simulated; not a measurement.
{"film": "amorphous InGaZnO₄", "defect": "one added F", "series": "Added F atoms in amorphous InGaZnO₄, from site to site", "method": "Plane-wave PAW DFT in our DFT code, at the one k-point (¼, ¼, ¼) and at the film's own fixed lattice. r²SCAN found the structures, with the middle of a smooth cutoff at 330 eV in the searches and then at 540 eV. HSE06, DD-PBE0 and HISS are single points at those structures, at 510 eV. DD-PBE0 has 1/ε∞ = 0.276 of exact exchange, by the film's calculated ε∞, and HISS is a double range-separated hybrid. An even number of electrons was relaxed without spin, and then tested for a lower magnetic state in r²SCAN, but not in the hybrids. \"HSE06, relaxed\" is no single point, but has each structure converged again in HSE06. At each charge DFT relaxed starting structures about the site. Where a first round of those gave a form of the wanted sort, with an even number of electrons, a learned potential proposed more. The lowest form of that sort was taken, which needn't be the lowest in the cell. Where hops were searched, it then settled, step by step, into any lower minimum that it reaches with its charge kept, either over less than 0.2 eV or, if that minimum is no hop away, by a way no higher than its lowest hop. The film wasn't annealed about it. Only the ion F⁻ was searched, between the film's atoms or in the place of an O that it pushes out. The first starts lay within about 3.5 Å of the chosen O, and were followed wherever they relaxed to. A hop moves the defect by over 1.5 Å, or changes which anions are bonded to each other. It keeps its charge all the way, and in r²SCAN has a barrier back of at least 0.15 eV. Ways on which the charge leaves for a band weren't aimed at, and don't count. A move of under 2.5 Å counts only if the ion both loses a metal and gains one. Changing places with an O was hardly searched. A hop may only cross the void that it's in, and leaving that can take several times as much, so the lowest doesn't show how mobile it is. A hop's barrier is r²SCAN's highest saddle over the start, with no zero-point energy or correction for images. Where it has several, those within 0.1 eV of that one were tested too, and some lower ones, as where its prefactor is large. Its rate adds the waiting time over any of them that lengthens the wait by a quarter or more in some method. An untested one may still be the slowest. A rate is along that one way, and counts no time in any minimum but the start. A hop's end may fall further. A single hop may be undone, so these aren't the activation energies of diffusion. Climbing-image nudged elastic bands (NEBs) ran towards the likeliest neighbouring minima. A saddle was sought at each hump, and any that converged was relaxed down both sides, until saddles, or NEBs with no hump, joined the two ends, or a few rounds had run. The lowest hops found are given, with each sort of end in turn. Rates are from harmonic transition-state theory with quantum modes and no thermal expansion, times Skodje and Truhlar's tunnelling factor for a parabolic barrier. A prefactor is one saddle's rate divided by exp(−barrier/kT), so it includes the zero-point energy, which the barrier leaves out. Every method's rate has r²SCAN's prefactor, in which any other mode within 15 cm⁻¹ of zero counts as 15. The modes are the whole cell's, at the lower cutoff. Structures and charges are r²SCAN's. A way that was still unjoined after a few rounds of NEBs was dropped, unless those put it under every joined hop, in which case more were run. In, Ga and Zn count as bonded to O, F or N within 2.65, 2.35 and 2.5 Å, and to Cl within 0.35 more. Two anions are bonded within 2.1 Å, or 2.3 with Cl. A metal's count of O leaves out an added O₂. Its bond to O is broken or made if it passes that length by 0.15 Å on both sides.", "film's_making": "The film is modelled by 8 cubic, periodic and stoichiometric cells of 168 atoms, with no surface and no hydrogen of their own. A learned potential cooled each from a melt, at 10 K/ps from 1,900 to 700 K, at no pressure. r²SCAN relaxed the cells to zero pressure, though a cube keeps a shear stress of about 1 GPa, and aged them: it put a vacancy (neutral, and +2) or a proton at each O, or a hydride beside each metal atom, relaxed, undid that and relaxed again, and kept any form that was over 0.04 eV lower with no O–O or metal–metal bond. A wider search can still find lower ones. A sputtered or ALD film isn't made so, and its structure may differ.", "known_errors": "At 14 sites of seven such defects in two compositions, r²SCAN's search was repeated with about twice the starts and paths. Two, of F and Cl in an O's place, found lower starts and hadn't ended. Of the others' 14 lowest barriers, eight stayed within 0.05 eV, and six fell, by 3 to 23%, so a lower hop is often missed. Converged again in cells four times as large, in r²SCAN at the lower cutoff, 13 barriers moved by 0.06 eV (root mean square; 4% of their mean), and one of them by about 20%. Another, which moves 26 atoms, didn't converge there. At the same structures, 94 r²SCAN barriers, none of them O₂'s, differed in VASP by 0.05 eV (root mean square; 4% of their mean), and the oxide ion's by 9%. Against the RPA at the same structures, 131 barriers of F, Cl, N₂ and the oxide ion differed by 8% in r²SCAN, 4% in HSE06, 5% in DD-PBE0 and 14% in HISS (root mean squares, over their mean of 1.3 eV). These defects' prefactors weren't tested, and nor was the harmonic approximation.", "lab_check": "We know of no measured barrier or rate that is surely this defect's, so these values are unchecked.", "cell": {"atoms": "In24 Ga24 Zn24 O96", "side_Å": 12.75, "film's_density_g/cm³": 5.84}, "site": "cell 6, site 166, an O that was chosen at random, apart from its cell's others", "charges": [{"charge": "−1", "start": {"it_is": "a fluoride ion", "its_anions": [{"atom": "F", "its_metals_(and_how_many_O_each_has)": "Zn at 1.96 Å (4 O), In at 2.11 Å (6 O), Zn at 2.38 Å (5 O)", "Bader_charge_e": -0.8}]}, "search": "21 relaxations at neighbouring places, 28 NEBs and 22 saddles, some of which may be the same", "hops": [{"hop": "F moves to another place", "its_move_Å": 3.33, "its_metals": {"kept": "Zn", "lost": "InZn", "gained": "InZn2"}, "saddles_on_the_way": 1, "film's_change": {"furthest_move": "F by 3.33 Å", "move_over_0.5_Å": "1 F and 1 O", "bonds_broken": "1 In–O and 1 Zn–O", "bonds_made": "1 In–O"}, "saddle": {"its_unstable_mode_moves_most": "F", "its_anions": [{"atom": "F", "its_metals_(and_how_many_O_each_has)": "Zn at 1.90 Å (4 O), In at 2.17 Å (5 O), Zn at 2.32 Å (5 O)", "Bader_charge_e": -0.8}], "atoms_within_3.5_Å_of_the_moving_F_xyz": "F 0.00 0.00 0.00; Zn -1.77 -0.68 0.04; In 1.79 0.31 1.19; Zn -0.02 2.05 -1.07; O -1.81 1.27 -1.07; O 2.30 -0.61 -0.74; O -0.76 -2.40 0.66; O 0.29 -0.16 2.63; In 1.19 -2.37 -0.49; O 1.68 2.21 -0.05; O 0.30 0.74 -2.78; Zn -1.57 0.00 -2.54; O 1.71 -2.03 1.58; Ga 0.04 -1.97 2.51; Zn -0.68 1.34 3.10; O -2.78 -1.31 -1.56", "imaginary_wavenumber_cm⁻¹": 67}, "end": {"it_is": "a fluoride ion", "its_anions": [{"atom": "F", "its_metals_(and_how_many_O_each_has)": "Zn at 1.96 Å (4 O), In at 2.20 Å (6 O), Zn at 2.33 Å (5 O), Zn at 2.35 Å (4 O)", "Bader_charge_e": -0.8}]}, "end_over_the_start_eV": {"r²SCAN": 0.84, "HSE06": 0.84, "DD-PBE0": 0.85, "HISS": 0.85, "HSE06, relaxed": 0.83}, "barrier_eV": {"r²SCAN": 1.03, "HSE06": 1.04, "DD-PBE0": 1.05, "HISS": 1.05, "HSE06, relaxed": 1.03}, "barrier's_range_across_methods": {"eV": 0.02, "percent_of_their_mean": 2}, "repeats": [{"method": "Exact exchange with RPA correlation in our DFT code, on r²SCAN's orbitals, with a screening cutoff of 200 eV and at the same k-point and structures. The program warns of so coarse a mesh, but in one InGaZnO₄ cell a 2×2×2 one moved a level and two barriers of vacancies or H by under 0.01 eV (about 1% of a barrier).", "barrier_eV": 1.08}], "zero-point_change_eV": 0.01, "rates": {"100 °C": {"prefactor_THz": 3.7, "log10_of_the_rate_per_second": {"r²SCAN": -1.4, "HSE06": -1.5, "DD-PBE0": -1.6, "HISS": -1.6, "HSE06, relaxed": -1.3}, "range_in_decades": 0.3}, "250 °C": {"prefactor_THz": 4.0, "log10_of_the_rate_per_second": {"r²SCAN": 2.7, "HSE06": 2.6, "DD-PBE0": 2.5, "HISS": 2.5, "HSE06, relaxed": 2.7}, "range_in_decades": 0.2}, "400 °C": {"prefactor_THz": 4.2, "log10_of_the_rate_per_second": {"r²SCAN": 4.9, "HSE06": 4.8, "DD-PBE0": 4.8, "HISS": 4.7, "HSE06, relaxed": 4.9}, "range_in_decades": 0.2}}}, {"hop": "F moves to another place", "its_move_Å": 2.96, "its_metals": {"kept": "In", "lost": "Zn2", "gained": "In2Ga"}, "saddles_on_the_way": 1, "film's_change": {"furthest_move": "F by 2.96 Å", "move_over_0.5_Å": "1 F and 2 O", "bonds_broken": "2 In–O", "bonds_made": "1 Ga–O"}, "saddle": {"its_unstable_mode_moves_most": "F", "its_anions": [{"atom": "F", "its_metals_(and_how_many_O_each_has)": "In at 2.08 Å (5 O), In at 2.12 Å (4 O), Ga at 2.27 Å (4 O)", "Bader_charge_e": -0.79}], "atoms_within_3.5_Å_of_the_moving_F_xyz": "F 0.00 0.00 0.00; In 1.39 1.21 0.98; In 0.56 -1.34 -1.54; Ga -0.87 -0.95 1.86; O -0.33 0.82 2.25; O -1.41 -0.62 -1.88; O 1.96 1.03 -1.38; O 0.39 -2.19 1.41; O -2.51 -0.98 0.92; O -2.36 2.10 0.02; O 2.50 -1.74 -0.83; In -3.04 0.16 -0.86; O 3.09 0.02 1.02; O -0.48 -3.06 -1.02", "imaginary_wavenumber_cm⁻¹": 68}, "end": {"it_is": "a fluoride ion", "its_anions": [{"atom": "F", "its_metals_(and_how_many_O_each_has)": "In at 2.15 Å (5 O), Ga at 2.16 Å (4 O), In at 2.19 Å (5 O), In at 2.44 Å (6 O)", "Bader_charge_e": -0.8}]}, "end_over_the_start_eV": {"r²SCAN": 1.31, "HSE06": 1.4, "DD-PBE0": 1.44, "HISS": 1.59, "HSE06, relaxed": 1.37}, "barrier_eV": {"r²SCAN": 1.53, "HSE06": 1.51, "DD-PBE0": 1.51, "HISS": 1.53, "HSE06, relaxed": 1.51}, "barrier's_range_across_methods": {"eV": 0.02, "percent_of_their_mean": 2}, "zero-point_change_eV": 0.02, "rates": {"100 °C": {"prefactor_THz": 3.0, "log10_of_the_rate_per_second": {"r²SCAN": -8.2, "HSE06": -7.9, "DD-PBE0": -8.0, "HISS": -8.2, "HSE06, relaxed": -7.9}, "range_in_decades": 0.3}, "250 °C": {"prefactor_THz": 3.3, "log10_of_the_rate_per_second": {"r²SCAN": -2.2, "HSE06": -2.0, "DD-PBE0": -2.1, "HISS": -2.2, "HSE06, relaxed": -2.0}, "range_in_decades": 0.2}, "400 °C": {"prefactor_THz": 3.5, "log10_of_the_rate_per_second": {"r²SCAN": 1.1, "HSE06": 1.2, "DD-PBE0": 1.2, "HISS": 1.1, "HSE06, relaxed": 1.3}, "range_in_decades": 0.2}}, "notes": ["In HISS there is little or no barrier back, so the end wouldn't last."]}], "barriers_of_the_other_hops_that_were_found,_in_r²SCAN_at_the_lower_cutoff_eV": [1.65, 2.14, 2.2, 2.4, 2.4]}], "note_on_the_runs": "A run of rough relaxations has up to four, with the time of all and the steps of the longest.", "run_times": ["rough r²SCAN relaxations of a search, in our DFT code, 6 runs (169 atoms): 95 to 2,347 s each on 4 vCPUs (AMD EPYC, Intel Xeon).", "rough r²SCAN bands, with their saddles and descents, in our DFT code, 28 runs (169 atoms): 248 to 7,107 s each on 4 vCPUs (AMD EPYC, Intel Xeon).", "r²SCAN saddle search and single point, in our DFT code, 2 runs (169 atoms): 317 to 663 s each on 8 vCPUs (Intel Xeon).", "single points in HSE06, DD-PBE0, HISS, with the search for lower states, in our DFT code, 4 runs (169 atoms): 44 to 59 s each on one H100.", "HSE06 saddle search and single point, in our DFT code, 2 runs (169 atoms): 30 to 36 s each on one H100.", "r²SCAN relaxation and single point, in our DFT code, 2 runs (169 atoms): 223 to 383 s each on 8 vCPUs (AMD EPYC, Intel Xeon).", "HSE06 relaxation and single point, in our DFT code, 2 runs (169 atoms): 25 to 28 s each on one H100.", "the whole cell's rough r²SCAN force constants, by finite differences, in our DFT code, 3 runs (169 atoms): 233 to 286 s each on one H100.", "single point with r²SCAN, then the RPA, in our DFT code, 2 runs (169 atoms): 93 to 98 s each on one H100."]}